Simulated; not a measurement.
{"formula": "Zr5Au3S", "space_group": "P6_3/mcm", "property": "magnetic ground state among collinear orders", "method": {"name": "r²SCAN", "program": "dft", "known_error": "On metals with no moment on V to Ni or in an f shell in our tests, it told rightly whether a magnet has a net moment or is an antiferromagnet in 4 of 7, gave moments to 7 of 18 that have no magnetic order, and made weak magnets' moments several times too large. Its competing phases and elements may have used any of our builds. Put on one zero, their energies agreed within 0.13 meV per atom in nine of ten, but about one magnetic run in fifty ended in another state."}, "notes": ["The moments are spins alone, and a site's is that within a sphere whose radius is about 0.4 of its atom's shortest bond.", "A label such as Zr1 counts that element's sites, in the structure's order.", "The values with spin–orbit coupling rest on a further run, with no atom moved and the spins started along c. All the others leave it out."], "caution": "Some of these results are doubtful; see the notes after them.", "values": {"magnetic_order": "ferromagnetic", "kind_of_order_is_decided_in_this_method": false, "net_moment_μB_per_formula_unit": 0.76, "magnetisation_T": 0.05, "site_moments_μB": {"Zr1": 0.05, "Zr2": 0.09}, "spin_polarisation_at_fermi_level_percent": -12, "with_spin_orbit": {"net_spin_moment_μB_per_formula_unit": 0.69}, "without_it_on_the_same_k_points": {"net_spin_moment_μB_per_formula_unit": 0.55}, "list_of_orders": [{"order": "parallel spins", "energy_meV_per_magnetic_atom": -0.1}, {"order": "no moments", "energy_meV_per_magnetic_atom": 0.4}]}, "structure": {"cell": {"a": 8.511, "c": 5.611}, "sites": [["Zr", "4d", "1/3", "2/3", 0], ["Zr", "6g", 0.2521, 0, 0.25], ["Au", "6g", 0.5971, 0, 0.25], ["S", "2b", 0, 0, 0]], "relaxed_in": "r²SCAN", "starting_structure": "a guess, made by putting other elements into another crystal's structure, and relaxing or resizing it with learned potentials"}, "ground_state": {"method": "r²SCAN", "program": "dft", "energy_above_hull_meV_per_atom": 0}, "notes_on_the_results": {"notes": ["By their coarse meshes of k-points, the list's energies can be several meV off.", "The polarisation is averaged over about 0.1 eV, and is negative since it favours the minority spin.", "The magnetic order is undecided, since the lowest states are too close to rank with confidence. One of them has no moments, and the values are for another. The pairs that S bridges at over 140° are Zr–S–Zr at 5.13 Å (180°). DFT often gives a metal weak moments that the real one lacks, so this one's may not be real.", "This is the lowest state found from eight collinear starts. The list's distances and energies, per Zr, are from rougher runs with fewer k-points, on the structure relaxed from parallel spins. With the two compared states relaxed and with the full k-points, the best other state lies 0.4 meV per Zr higher.", "Its states at the Fermi level have no value with spin–orbit coupling, since the ground state and the further runs with it and without it don't all have the same net moment, which may or may not be the coupling's doing."]}}